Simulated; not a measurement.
{"formula": "Ta3Ga2C", "space_group": "P4_132", "property": "Bader charges", "method": {"name": "r²SCAN, with Bader's analysis of the density", "program": "our DFT code", "known_error": "In our tests on over 100 crystals, our DFT code's and VASP's mean charges of an element differed by 0.01 e in the median, and by about 0.3 e at most, in perchlorates, where our DFT code's match a calculation with all the electrons."}, "notes": ["A Bader charge is not an oxidation state: in a salt it's usually smaller, and in an alloy it also counts how the atoms share the space.", "Our own script averages the atoms' charges, and gives any maximum of the density on a bond between two like atoms of a non-metal or metalloid to those atoms.", "Electrons between the atoms, as in an electride, count as an atom's unless the density has a maximum there.", "The values leave out spin–orbit coupling."], "values": {"mean_charges_e": {"Ta": 0.98, "Ga": -0.49, "C": -1.96}, "mean_basin_volumes_Å3": {"Ta": 14.7, "Ga": 15.8, "C": 11.0}}, "structure": {"cell": {"a": 7.029}, "sites": [["Ta", "12d", 0.125, 0.2047, 0.4547], ["Ga", "8c", 0.0691, 0.0691, 0.0691], ["C", "4a", 0.375, 0.375, 0.375]], "relaxed_in": "r²SCAN", "starting_structure": "a guess, made by putting other elements into another crystal's structure, and relaxing or resizing it with learned potentials"}, "ground_state": {"method": "r²SCAN", "program": "our DFT code", "energy_above_hull_meV_per_atom": 50, "magnetic_order": "none"}, "run_times": {"this_property": ["Our DFT code, r²SCAN single point with Bader charges (24 atoms, 256 k-points): 94 s on 4 vCPUs (AMD EPYC)."]}}